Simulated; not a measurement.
{"reaction": "MoHCp(CO)3 + HCl → MoHCl(CO)3 + CpH", "what": "Protolysis in the gas: the Cl of HCl takes the place of Cp on Mo, and that leaves with its H.", "abbreviations": {"CpH": "cyclopentadiene, C5H6", "Cp": "cyclopentadienyl, C5H5"}, "about": "One reaction of two uncharged molecules in the gas. The first is a precursor for atomic layer or chemical vapour deposition, a fragment of one or the product of its earlier exchanges, and the other a co-reactant, etchant, by-product or radical that it may meet. Such reactions run where doses overlap, and are only analogues of those on a surface. The reaction was listed by rule, so the same pair may react faster in another way, and its molecules may never have been made. Each is taken as a monomer, though some, such as BH3 and many of Al's, dimerise. Formulas show which atoms are joined, and no multiple bonds.", "method": {"program": "PySCF 2.15.1, in Gaussian basis sets with density fitting. Elements beyond Kr have scalar-relativistic core potentials, and lighter ones no relativity.", "search": "The learned potential OrbMol-v2 searched each molecule's shapes, conformers and spins. It sought the path from random guesses with the bonds half made, and by drawing the free molecules together, and followed each saddle down on both sides. Isomers of one complex are taken to interconvert freely.", "structures": "The lowest few forms of each molecule and the lowest path's saddles were relaxed in ωB97X-D3(BJ), in def2-TZVP with def2-SVP on C and H. So were that path's intermediates, and the reactants' complex and the deepest one where the potential binds them by over 34 kJ/mol, in one whole spin. That functional also gave the harmonic vibrations (by finite differences), the dipoles, the Mayer bond orders and the Hirshfeld charges, whose free atoms are spherical, spin-restricted Hartree–Fock ones.", "energies": "Single points on those structures in def2-TZVPD, with no counterpoise correction. ωB97M-V is the main method, and each molecule has the spin that is lowest in it. Open shells are unrestricted, and so is a singlet saddle, pair's complex or molecule with a partly filled d shell, where ωB97X-D3(BJ) finds that lower. Those states were tested for stability only in that functional, from which the others start. The d⁰ molecules of Cr, Ru and Os were tested too, unless a doubt says otherwise, but are taken as open shells only where all four functionals prefer that by 8 kJ/mol or more, since exact exchange favours it. Other singlet molecules are restricted and untested. r²SCAN has no exact exchange, and usually puts barriers too low. Spin–orbit coupling is left out, but for the levels of free O, OH and halogen atoms, which are from separate first-order PBE0 runs in our DFT code.", "thermal_terms": "Ideal gases at 1 bar, of rigid rotors with unscaled harmonic vibrations, each in one conformer. The entropy of modes under about 100 cm⁻¹ is damped by Grimme's formula. All the methods share these terms.", "rates": "Transition-state theory from the free reactants over each saddle, with Eckart's tunnelling. That is in series with their meeting, as hard spheres 5 Å across, and with the products' parting, by detailed balance with such a meeting (or for a single product, with its falling apart at kT/h). They're forward rates, in the limit of high pressure, with any complex in a steady state. An error of 10 kJ/mol changes one eightfold at 300 °C. The shared entropies' error can be tenfold too, and isn't in the spread."}, "known_errors": ["Against measurements on small molecules, ωB97M-V missed three of our five marks. Its reaction enthalpies are off by 7 kJ/mol on average (8%) in 27 cases with no transition metal, which passed, and by 20 (24%) in 14 with one, which missed. Its 16 rates of abstraction are off threefold on average, which passed. Its 12 other rates are off twentyfold, and their changes between like cases by 106%, which missed. The worst are its only two of transition metals: Ti(NMe2)4 with NH3 is ten million times too slow, for no known reason, and Fe(CO)4 with H2, which changes spin, 20,000 times too fast. Its 20 activation energies are off by 7 kJ/mol (42%), which missed. In that order CCSD(T), which lacks that Ti case, is off by 6%, 16%, elevenfold, eightfold and 21%. Four more cases have no calculated rate. Nearly all the rates are of silanes and germanes, and none is of Mo, W, Ru, Rh or Ir, nor of an exchange between centres, a silylation, an addition to an oxo or a transfer of O.", "In 47 random cases with a rate, most of them small, a separate search from other random starts gave one over ten times higher in 1 (2%), by 300,000 times, and over ten times lower in 2.", "DFT refines only the potential's lowest saddle for a stage, unless that fails. "], "molecules": {"MoHCp(CO)3": {"spin": "singlet", "reacting_bonds": ["Mo–C 2.31 Å, order 0.43; summed over that group's 5 donor atoms, 1.96"], "charges_e": ["Mo +0.30"], "dipole_D": 3.69, "symmetry_number": 1}, "HCl": {"spin": "singlet", "reacting_bonds": ["H–Cl 1.28 Å, order 0.99"], "dipole_D": 1.26, "symmetry_number": 1}, "MoHCl(CO)3": {"spin": "singlet", "reacting_bonds": ["Mo–Cl 2.29 Å, order 0.92"], "charges_e": ["Mo +0.42"], "dipole_D": 1.35, "symmetry_number": 1}, "CpH": {"spin": "singlet", "reacting_bonds": ["H–C 1.11 Å, order 0.92"], "dipole_D": 0.49, "symmetry_number": 2}}, "reaction_enthalpy_at_298_K_kJ_mol": {"ωB97M-V": 141.7, "PW6B95-D3(BJ)": 137.5, "PBE0-D3(BJ)": 129.8, "r²SCAN-D4": 119.9, "range": "21.8 kJ/mol, 16% of their mean size", "signs": "agree"}, "of_which_zero_point_kJ_mol": 5.5, "reaction_entropy_at_298_K_J_mol_K": 50.4, "ωB97M-V_reaction_free_energy_at_1_bar_kJ_mol": {"100 °C": 122.9, "200 °C": 118.0, "300 °C": 113.2, "400 °C": 108.6}, "paths": [{"whole_spin": "singlet", "tries": 128, "path": "The lowest found. A lower one may exist.", "stages": [{"saddle_between": "the reactants' complex and the products' complex, by descents in DFT", "imaginary_mode_cm-1": "94i", "enthalpy_over_the_free_reactants_at_298_K_kJ_mol": {"ωB97M-V": 152.6, "PW6B95-D3(BJ)": 144.7, "PBE0-D3(BJ)": 133.1, "r²SCAN-D4": 124.0, "range": "28.6 kJ/mol, 21% of their mean size", "signs": "agree"}, "of_which_zero_point_kJ_mol": -1.0, "entropy_at_298_K_J_mol_K": -139.1, "parting": ["Mo–C 2.38 Å, order 0.40; summed over that group's 5 donor atoms, 1.16", "H–Cl 1.35 Å, order 0.76"], "forming": ["Mo–Cl 2.70 Å, order 0.39", "H–C 1.74 Å, order 0.17"], "charge_on_the_first_reactants_atoms_e": -0.05, "structure_Å": "Mo 0.00 0.00 0.00; C 0.19 0.32 3.04; H 0.35 -0.50 3.75; C 1.11 1.34 2.74; H 2.05 1.54 3.26; C 0.53 2.16 1.72; H 0.97 3.07 1.30; C -0.78 1.70 1.47; H -1.55 2.24 0.93; C -0.96 0.49 2.23; H -1.90 -0.06 2.35; C 1.03 -0.19 -1.69; O 1.60 -0.27 -2.68; C -1.83 0.14 -0.66; O -2.90 0.23 -1.06; C -0.35 -1.90 -0.43; O -0.60 -2.98 -0.70; H -0.31 1.07 -1.24; Cl 2.44 -0.67 0.92; H 2.09 0.18 1.91"}], "lowest_complexes_found": [{"what": "the products' complex", "enthalpy_over_the_free_reactants_at_298_K_kJ_mol": {"ωB97M-V": 55.0, "PW6B95-D3(BJ)": 59.9, "PBE0-D3(BJ)": 58.8, "r²SCAN-D4": 58.9, "range": "4.9 kJ/mol, 8% of their mean size", "signs": "agree"}, "entropy_at_298_K_J_mol_K": -148.9, "parting": ["Mo–C 2.25 Å, order 0.57; summed over that group's 5 donor atoms, 2.49", "H–Cl 2.52 Å, order 0.03"], "forming": ["Mo–Cl 2.52 Å, order 0.88", "H–C 1.10 Å, order 0.94"], "charge_on_the_first_reactants_atoms_e": 0.31}]}], "rates": {"°C": [100, 200, 300, 400], "log10_rate_constant_cm3_per_molecule_and_s": {"ωB97M-V": [-35.1, -30.4, -27.3, -25.1], "PW6B95-D3(BJ)": [-34.0, -29.5, -26.6, -24.5], "PBE0-D3(BJ)": [-32.3, -28.2, -25.5, -23.6], "r²SCAN-D4": [-31.1, -27.2, -24.7, -22.9], "range": [4.0, 3.2, 2.6, 2.2]}, "ωB97M-V_log10_chance_per_collision": [-25.6, -21.0, -18.0, -15.8], "ωB97M-V_limited_at_300_°C_by": "a saddle", "ωB97M-V_tunnelling_factor_at_the_highest_saddle": [1.0, 1.0, 1.0, 1.0]}, "run_times": ["search over shapes, conformers and spins, with the learned potential OrbMol-v2, 4 runs (2 to 18 atoms): 10 to 160 s each on 4 vCPUs (AMD EPYC).", "ωB97X-D3(BJ) relaxations and vibrations, and single points in four functionals, in PySCF, 2 runs (9 to 18 atoms): 1,578 to 3,299 s each on 8 vCPUs (AMD EPYC).", "ωB97X-D3(BJ) relaxations and vibrations, and single points in four functionals, in PySCF, 2 runs (2 to 11 atoms): 8 to 154 s each on 4 vCPUs (AMD EPYC).", "search for a reaction's path, with the learned potential OrbMol-v2, 2 runs (20 atoms): 525 to 1,093 s each on 16 vCPUs (AMD EPYC, Intel Xeon).", "ωB97X-D3(BJ) saddle search and vibrations, and single points in four functionals, in PySCF (20 atoms): 6,141 s on 16 vCPUs (AMD EPYC).", "ωB97X-D3(BJ) relaxation of a complex, its vibrations, and single points in four functionals, in PySCF (20 atoms): 2,852 s on 16 vCPUs (Intel Xeon)."]}